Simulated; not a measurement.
{"formula": "Li2SiSeS2", "space_group": "Cmc2_1", "property": "Bader charges", "method": {"name": "r²SCAN, with Bader's analysis of the density", "program": "our DFT code", "known_error": "In our tests on over 100 crystals, our DFT code's and VASP's mean charges of an element differed by 0.01 e in the median, and by about 0.3 e at most, in perchlorates, where our DFT code's match a calculation with all the electrons."}, "notes": ["A Bader charge is not an oxidation state: in a salt it's usually smaller, and in an alloy it also counts how the atoms share the space.", "Our own script averages the atoms' charges, and gives any maximum of the density on a bond between two like atoms of a non-metal or metalloid to those atoms.", "The remaining notes are on the crystal's structure and ground state.", "The gap in r²SCAN is typically 20 to 30% too narrow, by our tests."], "values": {"mean_charges_e": {"Li": 0.89, "Si": 2.5, "Se": -1.26, "S": -1.51}, "mean_basin_volumes_Å3": {"Li": 3.8, "Si": 7.0, "Se": 35.8, "S": 37.0}}, "structure": {"cell": {"a": 11.612, "b": 6.856, "c": 6.245}, "sites": [["Li", "8b", 0.1727, 0.1474, 0], ["Si", "4a", 0, 0.3279, 0.4669], ["Se", "4a", 0, 0.351, 0.8454], ["S", "8b", 0.1525, 0.1887, 0.3824]], "relaxed_in": "r²SCAN", "starting_structure": "a guess, made by putting other elements into another crystal's structure, and relaxing or resizing it with learned potentials"}, "ground_state": {"method": "r²SCAN", "program": "our DFT code", "energy_above_hull_meV_per_atom": 1, "magnetic_order": "none"}, "run_times": {"this_property": ["Our DFT code, r²SCAN single point with Bader charges (12 atoms, 144 k-points): 39 s on 4 vCPUs (Intel Xeon)."]}}